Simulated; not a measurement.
{"material": "amorphous Si₆₅Ta₃₅ oxide", "family": "silicate, aluminate and oxynitride glasses", "design": {"Al": 0, "Mg": 0, "Sr": 0, "La": 0, "Y": 0, "Sc": 0, "Ta": 35, "Ti": 0, "nitrogen": 0}, "nominal_atomic_percent": {"Si": 20.47, "Ta": 11.02, "O": 68.5}, "method": "One small cell of this glass, which a learned potential quenched from the melt. r²SCAN in the DFT code relaxed the atoms without spin, in a cell whose volume the potential had set, and HSE06 was run on the result. A gap lies between a cell's highest filled and lowest empty levels at Γ, so tail and defect states count. The formation energy is from the elements' crystals and O₂ and N₂ molecules, with no correction. The quench is many orders of magnitude faster than any real melt's, and the glass has no hydrogen or pores, so a deposited film may be denser or lighter. This composition may crystallise or unmix when it is really melted.", "check_against_measurements": "None of these values has been checked against measurements.", "atoms_in_the_cell": {"O": 57, "Si": 16, "Ta": 10}, "shows_crystalline_order": false, "formation_energy_ev_per_atom": -2.914, "r2scan_gap_ev": 4.07, "hse06_gap_ev": 5.196, "relaxation": {"converged": true, "steps": 10, "energy_change_ev": -0.354, "largest_force_left_ev_per_angstrom": 0.045}, "structure_from_the_learned_potential": {"cubic_cell_side_angstrom": 10.944, "positions_angstrom": {"O": [[7.174, 0.884, 3.918], [9.844, 7.977, 9.781], [1.265, 7.625, 2.002], [6.029, 2.543, 5.575], [4.619, 0.912, 10.627], [9.257, 8.296, 1.485], [4.803, 6.915, 5.858], [2.512, 10.665, 4.18], [7.295, 9.982, 2.114], [0.223, 10.725, 2.859], [0.788, 5.073, 2.814], [6.18, 1.455, 1.482], [10.244, 5.972, 0.895], [8.915, 0.634, 8.596], [5.946, 4.474, 7.349], [2.581, 8.492, 8.315], [8.29, 8.891, 7.602], [9.647, 3.731, 2.003], [10.085, 5.457, 5.78], [0.317, 5.133, 8.105], [2.926, 5.823, 4.215], [2.352, 7.925, 5.688], [0.056, 9.881, 8.272], [8.067, 2.859, 7.234], [8.734, 1.132, 1.807], [8.169, 9.909, 10.573], [1.1, 2.348, 7.528], [3.981, 6.433, 9.223], [4.986, 0.131, 5.216], [2.304, 0.033, 1.277], [3.02, 1.879, 5.696], [3.132, 2.656, 1.076], [1.537, 7.158, 10.335], [8.844, 6.265, 7.892], [7.894, 2.695, 10.721], [4.078, 1.594, 3.271], [0.26, 9.692, 0.352], [0.151, 1.323, 0.682], [7.638, 4.574, 5.219], [9.156, 5.874, 3.406], [4.057, 7.266, 2.329], [3.086, 5.221, 0.998], [5.034, 3.762, 10.598], [4.673, 10.111, 2.024], [7.996, 7.116, 5.598], [6.398, 7.163, 7.904], [6.426, 1.546, 8.755], [6.651, 7.979, 0.732], [2.543, 3.846, 9.741], [7.289, 0.447, 6.514], [0.337, 9.545, 5.277], [2.05, 10.84, 7.027], [10.487, 3.243, 10.061], [0.092, 7.539, 7.173], [3.096, 5.541, 6.866], [0.563, 1.164, 5.183], [3.786, 8.521, 10.687]], "Si": [[1.658, 1.319, 6.4], [0.864, 10.72, 4.333], [0.695, 10.886, 1.313], [6.369, 0.969, 5.299], [6.935, 3.642, 6.336], [7.936, 9.012, 0.971], [7.735, 1.345, 7.789], [10.192, 5.233, 2.322], [2.902, 7.624, 9.616], [7.322, 0.633, 2.354], [3.64, 0.818, 4.618], [3.462, 3.909, 0.145], [10.333, 6.121, 7.239], [7.844, 7.378, 7.22], [3.209, 6.588, 5.593], [8.71, 5.773, 4.958]], "Ta": [[0.899, 3.594, 8.894], [9.555, 2.439, 0.7], [10.888, 7.753, 0.423], [3.916, 0.923, 1.479], [1.29, 9.019, 6.943], [6.068, 2.171, 10.497], [2.328, 6.181, 2.459], [4.877, 8.467, 1.237], [9.304, 9.653, 8.98], [4.891, 6.02, 7.573]]}}, "structure_relaxed_by_dft": {"cubic_cell_side_angstrom": 10.944, "positions_angstrom": {"O": [[6.895, 0.666, 3.979], [9.846, 7.962, 9.737], [1.374, 7.554, 1.958], [6.04, 2.585, 5.523], [4.582, 0.864, 10.663], [9.308, 8.235, 1.401], [4.883, 7.006, 5.846], [2.352, 10.789, 4.201], [7.414, 9.992, 2.083], [0.091, 10.622, 2.886], [0.915, 5.036, 2.85], [6.126, 1.4, 1.518], [10.376, 5.913, 0.913], [8.916, 0.623, 8.499], [5.943, 4.506, 7.263], [2.687, 8.528, 8.278], [8.404, 8.906, 7.516], [9.815, 3.681, 2.019], [10.193, 5.471, 5.786], [0.287, 5.141, 8.2], [2.99, 5.967, 4.206], [2.485, 8.121, 5.659], [0.15, 9.885, 8.35], [8.031, 2.848, 7.221], [8.643, 1.321, 2.118], [8.344, 9.982, 10.575], [0.873, 2.336, 7.557], [4.055, 6.448, 9.207], [4.73, 0.281, 5.453], [2.227, 0.124, 1.41], [2.74, 2.053, 5.622], [3.182, 2.636, 1.09], [1.547, 7.107, 10.207], [8.895, 6.307, 7.841], [7.855, 2.596, 10.827], [4.071, 1.584, 3.329], [0.446, 9.532, 0.4], [10.878, 1.086, 0.651], [7.744, 4.566, 5.218], [9.269, 5.817, 3.402], [4.234, 7.175, 2.253], [3.115, 5.21, 0.904], [5.009, 3.697, 10.524], [4.663, 10.067, 1.998], [8.101, 7.114, 5.535], [6.463, 7.211, 7.811], [6.426, 1.552, 8.798], [6.694, 8.091, 0.615], [2.474, 3.756, 9.745], [7.138, 0.443, 6.561], [0.289, 9.505, 5.337], [1.98, 10.93, 6.939], [10.465, 3.186, 10.146], [0.248, 7.514, 7.179], [3.123, 5.719, 6.844], [0.324, 1.14, 5.202], [3.761, 8.511, 10.678]], "Si": [[1.446, 1.392, 6.363], [0.712, 10.705, 4.374], [0.642, 10.769, 1.373], [6.185, 0.971, 5.373], [6.959, 3.663, 6.294], [8.024, 9.037, 0.919], [7.699, 1.348, 7.779], [10.333, 5.186, 2.348], [2.935, 7.613, 9.563], [7.248, 0.6, 2.44], [3.463, 0.931, 4.678], [3.45, 3.866, 0.112], [10.4, 6.154, 7.246], [7.908, 7.404, 7.142], [3.283, 6.745, 5.574], [8.819, 5.756, 4.952]], "Ta": [[0.808, 3.564, 8.938], [9.492, 2.358, 0.796], [10.897, 7.672, 0.32], [3.887, 0.893, 1.561], [1.366, 9.071, 6.941], [6.013, 2.09, 10.525], [2.427, 6.164, 2.426], [4.916, 8.447, 1.169], [9.374, 9.68, 8.911], [4.938, 6.081, 7.537]]}}, "run_times": ["a learned potential's quench at 7 K/ps in LAMMPS, 4 melts to a run, 4 runs (400 atoms): 2,882 to 3,928 s each on 4 vCPUs (AMD EPYC, Intel Xeon).", "a learned potential's quench of 6 small cells in LAMMPS (76 atoms): 165 s on 4 vCPUs (Intel Xeon).", "r²SCAN relaxation, 6 runs (76 to 83 atoms): 30 to 50 s each on 16 vCPUs (AMD EPYC, Intel Xeon).", "r²SCAN single point, 6 runs (76 to 83 atoms): 4 to 9 s each on 16 vCPUs (AMD EPYC, Intel Xeon).", "HSE06 single point, 6 runs (76 to 83 atoms): 11 to 28 s each on 16 vCPUs (AMD EPYC, Intel Xeon)."]}